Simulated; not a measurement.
{"series": "Ordered monolayers: O–H* + R–Si(OH)₃ → O–Si(OH)₂R* + H₂O; hydroxylated monoclinic ZrO₂(-111), with 4.5 bridging OH per nm²; 4.51 molecules per nm²", "what_changes": "the tail", "about": "These values are gathered from the members' own records, and the series may have further members that aren't given here. A pair of members is compared in the methods that have both. The methods disagree on it if two put it in opposite orders, each by more than any stated margin, and it's otherwise too close to tell if one is within that margin. Signs are counted likewise. A percentage is null where the mean size is within the margin. Agreement between methods doesn't show that they're right.", "quantities": [{"quantity": "the energy of the equation, per molecule, in eV", "methods_and_checks": ["Plane-wave PAW DFT in VASP 6.6.1, at 0 K with no vibrations. rev-vdW-DF2 relaxed the structures, and r²SCAN+rVV10, optB88-vdW and BEEF-vdW are single points on those. These calculations missed our marks against measured monolayers, as their changes of work function are off by 69 to 87%, mostly too negative, and their energies are unchecked. A second, harder search of 55 random layers found a packing over 0.1 eV lower for 3 of them, by up to 0.3 eV (16%). It moved their changes of work function, which depend strongly on the packing, by about 0.14 eV (12%) on average, and by up to 1.6 eV."], "members": [{"member": "R = butyl", "note": "One of the face's O has moved by 1.6 Å under the layer, and the values include that change of the face.", "rev-vdW-DF2": -1.33, "r²SCAN+rVV10": -1.41, "optB88-vdW": -1.54, "BEEF-vdW": -0.84}, {"member": "R = phenyl", "note": "One of the face's O has moved by 1.6 Å under the layer, and the values include that change of the face.", "rev-vdW-DF2": -1.33, "r²SCAN+rVV10": -1.42, "optB88-vdW": -1.57, "BEEF-vdW": -0.79}, {"member": "R = octyl", "note": "One of the face's O has moved by 1.6 Å under the layer, and the values include that change of the face.", "rev-vdW-DF2": -1.6, "r²SCAN+rVV10": -1.68, "optB88-vdW": -1.92, "BEEF-vdW": -1.03}, {"member": "R = dodecyl", "note": "One of the face's O has moved by 1.6 Å under the layer, and the values include that change of the face.", "rev-vdW-DF2": -1.92, "r²SCAN+rVV10": -2.02, "optB88-vdW": -2.39, "BEEF-vdW": -1.09}, {"member": "R = octadecyl", "note": "One of the face's O has moved by 1.6 Å under the layer, and the values include that change of the face.", "rev-vdW-DF2": -2.43, "r²SCAN+rVV10": -2.55, "optB88-vdW": -3.12, "BEEF-vdW": -1.42}], "agreement": {"margin": 0.1, "all methods": {"on_each_member's_sign": {"agree": 5, "disagree": 0}, "on_each_pair's_order": {"agree": 8, "disagree": 0, "too_close_to_tell": 2}}, "r²SCAN+rVV10 against rev-vdW-DF2": {"on_each_member's_sign": {"agree": 5, "disagree": 0}, "on_each_pair's_order": {"agree": 9, "disagree": 0, "too_close_to_tell": 1}, "mean_difference": -0.094, "mean_absolute_difference_as_percent_of_the_mean_size": 5.5, "mean_absolute_difference_in_changes_between_members_as_percent_of_their_mean_size": 3.6}, "optB88-vdW against rev-vdW-DF2": {"on_each_member's_sign": {"agree": 5, "disagree": 0}, "on_each_pair's_order": {"agree": 9, "disagree": 0, "too_close_to_tell": 1}, "mean_difference": -0.386, "mean_absolute_difference_as_percent_of_the_mean_size": 22.4, "mean_absolute_difference_in_changes_between_members_as_percent_of_their_mean_size": 42.7}, "BEEF-vdW against rev-vdW-DF2": {"on_each_member's_sign": {"agree": 5, "disagree": 0}, "on_each_pair's_order": {"agree": 8, "disagree": 0, "too_close_to_tell": 2}, "mean_difference": 0.688, "mean_absolute_difference_as_percent_of_the_mean_size": 40.0, "mean_absolute_difference_in_changes_between_members_as_percent_of_their_mean_size": 47.7}}}, {"quantity": "the change of work function, in eV", "methods_and_checks": ["Plane-wave PAW DFT in VASP 6.6.1, at 0 K with no vibrations. rev-vdW-DF2 relaxed the structures, and r²SCAN+rVV10, optB88-vdW and BEEF-vdW are single points on those. These calculations missed our marks against measured monolayers, as their changes of work function are off by 69 to 87%, mostly too negative, and their energies are unchecked. A second, harder search of 55 random layers found a packing over 0.1 eV lower for 3 of them, by up to 0.3 eV (16%). It moved their changes of work function, which depend strongly on the packing, by about 0.14 eV (12%) on average, and by up to 1.6 eV."], "members": [{"member": "R = butyl", "note": "One of the face's O has moved by 1.6 Å under the layer, and the values include that change of the face.", "rev-vdW-DF2": -0.05, "r²SCAN+rVV10": 0.02, "optB88-vdW": -0.05, "BEEF-vdW": 0.0}, {"member": "R = phenyl", "note": "One of the face's O has moved by 1.6 Å under the layer, and the values include that change of the face.", "rev-vdW-DF2": -0.37, "r²SCAN+rVV10": -0.31, "optB88-vdW": -0.37, "BEEF-vdW": -0.32}, {"member": "R = octyl", "note": "One of the face's O has moved by 1.6 Å under the layer, and the values include that change of the face.", "rev-vdW-DF2": 0.0, "r²SCAN+rVV10": 0.08, "optB88-vdW": 0.01, "BEEF-vdW": 0.05}, {"member": "R = dodecyl", "note": "One of the face's O has moved by 1.6 Å under the layer, and the values include that change of the face.", "rev-vdW-DF2": 0.74, "r²SCAN+rVV10": 0.86, "optB88-vdW": 0.75, "BEEF-vdW": 0.79}, {"member": "R = octadecyl", "note": "One of the face's O has moved by 1.6 Å under the layer, and the values include that change of the face.", "rev-vdW-DF2": 0.72, "r²SCAN+rVV10": 0.84, "optB88-vdW": 0.74, "BEEF-vdW": 0.78}], "agreement": {"margin": 0.3, "all methods": {"on_each_member's_sign": {"agree": 3, "disagree": 0, "too_close_to_tell": 2}, "on_each_pair's_order": {"agree": 8, "disagree": 0, "too_close_to_tell": 2}}, "r²SCAN+rVV10 against rev-vdW-DF2": {"on_each_member's_sign": {"agree": 3, "disagree": 0, "too_close_to_tell": 2}, "on_each_pair's_order": {"agree": 8, "disagree": 0, "too_close_to_tell": 2}, "mean_difference": 0.09, "mean_absolute_difference_as_percent_of_the_mean_size": 23.9, "mean_absolute_difference_in_changes_between_members_as_percent_of_their_mean_size": 5.7}, "optB88-vdW against rev-vdW-DF2": {"on_each_member's_sign": {"agree": 3, "disagree": 0, "too_close_to_tell": 2}, "on_each_pair's_order": {"agree": 8, "disagree": 0, "too_close_to_tell": 2}, "mean_difference": 0.008, "mean_absolute_difference_as_percent_of_the_mean_size": 2.1, "mean_absolute_difference_in_changes_between_members_as_percent_of_their_mean_size": 1.7}, "BEEF-vdW against rev-vdW-DF2": {"on_each_member's_sign": {"agree": 3, "disagree": 0, "too_close_to_tell": 2}, "on_each_pair's_order": {"agree": 8, "disagree": 0, "too_close_to_tell": 2}, "mean_difference": 0.052, "mean_absolute_difference_as_percent_of_the_mean_size": 13.8, "mean_absolute_difference_in_changes_between_members_as_percent_of_their_mean_size": 0.7}}}]}